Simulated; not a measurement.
{"series": "Ordered monolayers: R–SH → RS* + H*; bare AlN(10-10); 3.24 molecules per nm²", "what_changes": "the tail", "about": "These values are gathered from the members' own records, and the series may have further members that aren't given here. A pair of members is compared in the methods that have both. The methods disagree on it if two put it in opposite orders, each by more than any stated margin, and it's otherwise too close to tell if one is within that margin. Signs are counted likewise. A percentage is null where the mean size is within the margin. Agreement between methods doesn't show that they're right.", "quantities": [{"quantity": "the energy of the equation, per molecule, in eV", "methods_and_checks": ["Plane-wave PAW DFT in VASP 6.6.1, at 0 K with no vibrations. rev-vdW-DF2 relaxed the structures, and r²SCAN+rVV10, optB88-vdW and BEEF-vdW are single points on those. These calculations missed our marks against measured monolayers, as their changes of work function are off by 69 to 87%, mostly too negative, and their energies are unchecked. A second, harder search of 55 random layers found a packing over 0.1 eV lower for 3 of them, by up to 0.3 eV (16%). It moved their changes of work function, which depend strongly on the packing, by about 0.14 eV (12%) on average, and by up to 1.6 eV."], "members": [{"member": "R = ethyl", "rev-vdW-DF2": -3.14, "r²SCAN+rVV10": -3.31, "optB88-vdW": -3.23, "BEEF-vdW": -2.89}, {"member": "R = butyl", "rev-vdW-DF2": -3.32, "r²SCAN+rVV10": -3.49, "optB88-vdW": -3.47, "BEEF-vdW": -3.05}, {"member": "R = 1H,1H,2H,2H-perfluorohexyl", "rev-vdW-DF2": -3.5, "r²SCAN+rVV10": -3.74, "optB88-vdW": -3.8, "BEEF-vdW": -3.36}, {"member": "R = pentafluorophenyl", "rev-vdW-DF2": -3.52, "r²SCAN+rVV10": -3.88, "optB88-vdW": -3.79, "BEEF-vdW": -3.16}, {"member": "R = phenyl", "rev-vdW-DF2": -3.35, "r²SCAN+rVV10": -3.54, "optB88-vdW": -3.51, "BEEF-vdW": -3.03}, {"member": "R = benzyl", "rev-vdW-DF2": -3.4, "r²SCAN+rVV10": -3.58, "optB88-vdW": -3.57, "BEEF-vdW": -3.14}, {"member": "R = octyl", "rev-vdW-DF2": -3.64, "r²SCAN+rVV10": -3.79, "optB88-vdW": -3.92, "BEEF-vdW": -3.35}, {"member": "R = 1H,1H,2H,2H-perfluorodecyl", "rev-vdW-DF2": -3.76, "r²SCAN+rVV10": -4.08, "optB88-vdW": -4.3, "BEEF-vdW": -3.76}, {"member": "R = 11-aminoundecyl", "rev-vdW-DF2": -3.93, "r²SCAN+rVV10": -4.07, "optB88-vdW": -4.34, "BEEF-vdW": -3.54}, {"member": "R = 11-hydroxyundecyl", "rev-vdW-DF2": -3.89, "r²SCAN+rVV10": -4.04, "optB88-vdW": -4.29, "BEEF-vdW": -3.56}, {"member": "R = undec-10-enyl", "rev-vdW-DF2": -3.83, "r²SCAN+rVV10": -3.99, "optB88-vdW": -4.2, "BEEF-vdW": -3.5}, {"member": "R = undecyl", "rev-vdW-DF2": -3.87, "r²SCAN+rVV10": -4.0, "optB88-vdW": -4.25, "BEEF-vdW": -3.57}, {"member": "R = 12,12,12-trifluorododecyl", "rev-vdW-DF2": -3.99, "r²SCAN+rVV10": -4.13, "optB88-vdW": -4.43, "BEEF-vdW": -3.68}, {"member": "R = biphenyl-4-yl", "rev-vdW-DF2": -3.75, "r²SCAN+rVV10": -3.96, "optB88-vdW": -4.05, "BEEF-vdW": -3.36}, {"member": "R = dodecyl", "rev-vdW-DF2": -3.95, "r²SCAN+rVV10": -4.08, "optB88-vdW": -4.36, "BEEF-vdW": -3.65}, {"member": "R = octadecyl", "rev-vdW-DF2": -4.43, "r²SCAN+rVV10": -4.52, "optB88-vdW": -5.04, "BEEF-vdW": -4.08}], "agreement": {"margin": 0.1, "all methods": {"on_each_member's_sign": {"agree": 16, "disagree": 0}, "on_each_pair's_order": {"agree": 86, "disagree": 5, "too_close_to_tell": 29}}, "r²SCAN+rVV10 against rev-vdW-DF2": {"on_each_member's_sign": {"agree": 16, "disagree": 0}, "on_each_pair's_order": {"agree": 89, "disagree": 0, "too_close_to_tell": 31}, "mean_difference": -0.183, "mean_absolute_difference_as_percent_of_the_mean_size": 4.9, "mean_absolute_difference_in_changes_between_members_as_percent_of_their_mean_size": 20.1}, "optB88-vdW against rev-vdW-DF2": {"on_each_member's_sign": {"agree": 16, "disagree": 0}, "on_each_pair's_order": {"agree": 96, "disagree": 0, "too_close_to_tell": 24}, "mean_difference": -0.33, "mean_absolute_difference_as_percent_of_the_mean_size": 8.9, "mean_absolute_difference_in_changes_between_members_as_percent_of_their_mean_size": 45.0}, "BEEF-vdW against rev-vdW-DF2": {"on_each_member's_sign": {"agree": 16, "disagree": 0}, "on_each_pair's_order": {"agree": 91, "disagree": 4, "too_close_to_tell": 25}, "mean_difference": 0.287, "mean_absolute_difference_as_percent_of_the_mean_size": 7.7, "mean_absolute_difference_in_changes_between_members_as_percent_of_their_mean_size": 26.5}}}, {"quantity": "the change of work function, in eV", "methods_and_checks": ["Plane-wave PAW DFT in VASP 6.6.1, at 0 K with no vibrations. rev-vdW-DF2 relaxed the structures, and r²SCAN+rVV10, optB88-vdW and BEEF-vdW are single points on those. These calculations missed our marks against measured monolayers, as their changes of work function are off by 69 to 87%, mostly too negative, and their energies are unchecked. A second, harder search of 55 random layers found a packing over 0.1 eV lower for 3 of them, by up to 0.3 eV (16%). It moved their changes of work function, which depend strongly on the packing, by about 0.14 eV (12%) on average, and by up to 1.6 eV."], "members": [{"member": "R = ethyl", "rev-vdW-DF2": -0.89, "r²SCAN+rVV10": -0.86, "optB88-vdW": -0.88, "BEEF-vdW": -0.78}, {"member": "R = butyl", "rev-vdW-DF2": -0.93, "r²SCAN+rVV10": -0.9, "optB88-vdW": -0.92, "BEEF-vdW": -0.83}, {"member": "R = 1H,1H,2H,2H-perfluorohexyl", "rev-vdW-DF2": 0.62, "r²SCAN+rVV10": 0.66, "optB88-vdW": 0.64, "BEEF-vdW": 0.73}, {"member": "R = pentafluorophenyl", "rev-vdW-DF2": 0.59, "r²SCAN+rVV10": 0.61, "optB88-vdW": 0.61, "BEEF-vdW": 0.71}, {"member": "R = phenyl", "rev-vdW-DF2": -0.46, "r²SCAN+rVV10": -0.42, "optB88-vdW": -0.45, "BEEF-vdW": -0.37}, {"member": "R = benzyl", "rev-vdW-DF2": -0.74, "r²SCAN+rVV10": -0.7, "optB88-vdW": -0.73, "BEEF-vdW": -0.64}, {"member": "R = octyl", "rev-vdW-DF2": -0.9, "r²SCAN+rVV10": -0.87, "optB88-vdW": -0.89, "BEEF-vdW": -0.8}, {"member": "R = 1H,1H,2H,2H-perfluorodecyl", "rev-vdW-DF2": 0.64, "r²SCAN+rVV10": 0.68, "optB88-vdW": 0.66, "BEEF-vdW": 0.75}, {"member": "R = 11-aminoundecyl", "rev-vdW-DF2": -1.82, "r²SCAN+rVV10": -1.81, "optB88-vdW": -1.81, "BEEF-vdW": -1.7}, {"member": "R = 11-hydroxyundecyl", "rev-vdW-DF2": -1.72, "r²SCAN+rVV10": -1.7, "optB88-vdW": -1.71, "BEEF-vdW": -1.61}, {"member": "R = undec-10-enyl", "rev-vdW-DF2": -0.64, "r²SCAN+rVV10": -0.6, "optB88-vdW": -0.63, "BEEF-vdW": -0.55}, {"member": "R = undecyl", "rev-vdW-DF2": -0.86, "r²SCAN+rVV10": -0.83, "optB88-vdW": -0.85, "BEEF-vdW": -0.76}, {"member": "R = 12,12,12-trifluorododecyl", "rev-vdW-DF2": -0.02, "r²SCAN+rVV10": 0.02, "optB88-vdW": -0.01, "BEEF-vdW": 0.08}, {"member": "R = biphenyl-4-yl", "rev-vdW-DF2": -0.48, "r²SCAN+rVV10": -0.44, "optB88-vdW": -0.47, "BEEF-vdW": -0.38}, {"member": "R = dodecyl", "rev-vdW-DF2": -0.89, "r²SCAN+rVV10": -0.86, "optB88-vdW": -0.88, "BEEF-vdW": -0.79}, {"member": "R = octadecyl", "rev-vdW-DF2": -0.92, "r²SCAN+rVV10": -0.89, "optB88-vdW": -0.91, "BEEF-vdW": -0.82}], "agreement": {"margin": 0.3, "all methods": {"on_each_member's_sign": {"agree": 15, "disagree": 0, "too_close_to_tell": 1}, "on_each_pair's_order": {"agree": 83, "disagree": 0, "too_close_to_tell": 37}}, "r²SCAN+rVV10 against rev-vdW-DF2": {"on_each_member's_sign": {"agree": 15, "disagree": 0, "too_close_to_tell": 1}, "on_each_pair's_order": {"agree": 83, "disagree": 0, "too_close_to_tell": 37}, "mean_difference": 0.0319, "mean_absolute_difference_as_percent_of_the_mean_size": 3.9, "mean_absolute_difference_in_changes_between_members_as_percent_of_their_mean_size": 1.2}, "optB88-vdW against rev-vdW-DF2": {"on_each_member's_sign": {"agree": 15, "disagree": 0, "too_close_to_tell": 1}, "on_each_pair's_order": {"agree": 83, "disagree": 0, "too_close_to_tell": 37}, "mean_difference": 0.0119, "mean_absolute_difference_as_percent_of_the_mean_size": 1.4, "mean_absolute_difference_in_changes_between_members_as_percent_of_their_mean_size": 0.4}, "BEEF-vdW against rev-vdW-DF2": {"on_each_member's_sign": {"agree": 15, "disagree": 0, "too_close_to_tell": 1}, "on_each_pair's_order": {"agree": 83, "disagree": 0, "too_close_to_tell": 37}, "mean_difference": 0.104, "mean_absolute_difference_as_percent_of_the_mean_size": 12.7, "mean_absolute_difference_in_changes_between_members_as_percent_of_their_mean_size": 1.2}}}]}